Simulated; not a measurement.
{"property": "segregation of a dopant, solute or vacancy to a planar fault", "host": "Si", "host_structure": "hexagonal-diamond", "fault": "I3 (T2) stacking fault on (0 0 0 1)", "guest": "Se on a site of Si, neutral", "series": ["Guests on sites of Si at the I3 (T2) stacking fault on (0 0 0 1) in hexagonal-diamond Si"], "definition": "A segregation energy is that of the cell with the guest at a site, less that with it at the reference, 14.6 Å from the fault's middle. A negative one means that the fault binds the guest. The record is for this charge alone, which needn't be the stable one.", "method": "r²SCAN in VASP 6.6.1, with plane waves and PAW, in a fixed periodic cell of 240 sites, in which the faults lie 32 Å apart and the guest 13.3 Å from its images. The learned potential PET-MAD, which knows no charge, relaxed 24 starts, with the guest or its neighbours pushed off each site. r²SCAN relaxed every atom, from each ideal site, and from six pushes of the guest or a neighbour, shaken and without symmetry. It took the PAW files Si and Se, and our own optimiser moved the atoms. Any Bader charges are critic2's, on VASP's grid, and any moments are within the PAW spheres. The plane waves had a cutoff of 350 eV, with Gaussian smearing of 0.01 eV, and energies are taken to zero width. The k-mesh was 2×2×1, shifted off Γ. Each final structure was run with and without spin, unless it had closed shells and a gap of over 0.4 eV, and the lower state kept. HSE06 and PBEsol repeated the main sites as single points on r²SCAN's structures, at 350 and 350 eV. The structures were scaled by 0.999 for PBEsol, which brings the pure host to that functional's own volume. HSE06 began from r²SCAN's spin, at the one k-point (¼, ¼, ¼) and with a coarser grid for the orbitals, and its energies add r²SCAN's change from those to its own mesh and grid. There is no spin–orbit coupling, and no vibration or temperature. Neighbours are listed out to 2.87 Å, or to 1.22 times the nearest one's distance if that is more. The clean fault's and the perfect crystal's values are from smaller cells, with their own meshes and cutoffs.", "known_errors": "No segregation energy has been checked against a measurement. Wider or longer cells moved ten guests' energies by 0.003 eV (3%) on average, and at most by 0.019. A search with about three times the starts, and harder shakes, changed one of 32 cases drawn at random by over 0.01 eV: an interstitial H, by 0.08. None of those guests had a lone pair. Any checks and tests that are quoted were made in another program, our DFT code, on like cells. On 33 cases in semiconductors, the two programs' segregation energies differed on average by 0.005 eV (2%) in r²SCAN and 0.004 (2%) in HSE06, and at most by 0.04 of 1.5 eV.", "segregation_energy_on_the_site_nearest_the_fault's_middle_eV": {"r2SCAN": 0.108, "HSE06": 0.123, "PBEsol": 0.089}, "lowest_site_near_the_fault": {"height_ang": -1.98, "segregation_energy_eV": {"r2SCAN": -0.012, "HSE06": -0.007, "PBEsol": -0.017}}, "sites": [{"height_ang": -1.19, "segregation_energy_eV": {"r2SCAN": 0.108, "HSE06": 0.123, "PBEsol": 0.089}, "r2SCAN": {"without_the_guest": {"stacking": "hexagonal", "neighbours_ang": "3 Si at 2.349, 1 Si at 2.372"}, "neighbours_ang": "1 Si at 2.527, 2 Si at 2.533, 1 Si at 2.560", "move_off_the_site_ang": 0.01, "bader_charge_e": -0.8, "gap_on_a_mesh_that_misses_the_band_edges_eV": 0.28}}, {"height_ang": -1.98, "segregation_energy_eV": {"r2SCAN": -0.012, "HSE06": -0.007, "PBEsol": -0.017}, "r2SCAN": {"without_the_guest": {"stacking": "cubic", "neighbours_ang": "4 Si at 2.350"}, "neighbours_ang": "1 Si at 2.505, 2 Si at 2.546, 1 Si at 2.550", "move_off_the_site_ang": 0.0, "bader_charge_e": -0.8, "gap_on_a_mesh_that_misses_the_band_edges_eV": 0.37}}, {"height_ang": -4.33, "segregation_energy_eV": {"r2SCAN": 0.018}, "r2SCAN": {"without_the_guest": {"stacking": "cubic", "neighbours_ang": "4 Si at 2.350"}, "neighbours_ang": "1 Si at 2.505, 2 Si at 2.547, 1 Si at 2.554", "move_off_the_site_ang": 0.0, "bader_charge_e": -0.8, "gap_on_a_mesh_that_misses_the_band_edges_eV": 0.32}}, {"height_ang": -5.13, "segregation_energy_eV": {"r2SCAN": 0.18}, "r2SCAN": {"without_the_guest": {"stacking": "hexagonal", "neighbours_ang": "3 Si at 2.349, 1 Si at 2.371"}, "neighbours_ang": "2 Si at 2.534, 2 Si at 2.542", "move_off_the_site_ang": 0.01, "bader_charge_e": -0.8, "gap_on_a_mesh_that_misses_the_band_edges_eV": 0.19}}, {"height_ang": -13.83, "segregation_energy_eV": {"r2SCAN": 0.007}, "r2SCAN": {"without_the_guest": {"stacking": "hexagonal", "neighbours_ang": "3 Si at 2.351, 1 Si at 2.369"}, "neighbours_ang": "1 Si at 2.524, 2 Si at 2.544, 1 Si at 2.550", "move_off_the_site_ang": 0.01, "bader_charge_e": -0.8, "gap_on_a_mesh_that_misses_the_band_edges_eV": 0.29}}, {"height_ang": 14.63, "role": "the reference", "stands_at_eV": 0.0, "r2SCAN": {"without_the_guest": {"stacking": "hexagonal", "neighbours_ang": "3 Si at 2.351, 1 Si at 2.369"}, "neighbours_ang": "1 Si at 2.526, 1 Si at 2.541, 2 Si at 2.547", "move_off_the_site_ang": 0.0, "bader_charge_e": -0.8, "gap_on_a_mesh_that_misses_the_band_edges_eV": 0.3}}], "change_in_the_fault's_energy_for_each_percent_of_those_sites_mJ_per_m2": {"about": "It's an estimate for dilute guests spread at random, with no segregation. One part sums the energies on the 8 atomic planes of Si nearest the fault, and is uncertain by about 0.7, from the reference alone. The other is from the fault's own stress, as each per cent changes the lattice by +0.095%, taken as alike along all axes.", "r2SCAN": 6.3, "its_parts": {"from_the_sites": 7.4}}, "relaxation_volume_at_the_reference_from_the_cell's_pressure_r2SCAN_ang3": 5.7, "clean_fault_r2SCAN": {"energy_mJ_per_m2": -84.4, "expansion_along_the_normal_ang": -0.052, "volume_for_each_site_ang3": 20.08}, "perfect_crystal_r2SCAN": {"space_group": "P6_3/mmc (194)", "unstrained_cell_to_which_the_indices_refer": {"a_ang": 3.829, "b_ang": 3.829, "c_ang": 6.337, "alpha": 90.0, "beta": 90.0, "gamma": 120.0}, "bulk_modulus_at_fixed_shape_and_sites_GPa": 97, "unstrained_gap_on_its_own_denser_mesh_eV": 0.62}, "structures_r2SCAN": {"about": "The atoms are those nearest the guest, in Å from it, with z along the fault's normal.", "cell_ang": [[11.487, -6.632, 0.0], [0.0, 13.264, 0.0], [0.0, 0.0, 31.632]], "at_a_height_of_-1.19_ang": ["Se 0.000 0.000 0.000", "Si -2.064 -1.192 -0.838", "Si -0.007 2.389 -0.842", "Si 2.065 -1.200 -0.842", "Si -0.006 -0.003 2.560", "Si 1.937 3.330 0.008", "Si 3.853 0.013 0.008", "Si -1.918 -3.348 0.009", "Si -3.858 0.014 0.009", "Si 1.915 -3.351 0.008", "Si -1.945 3.334 0.008", "Si -1.920 -1.109 -3.168", "Si -0.004 2.216 -3.170", "Si 1.917 -1.111 -3.170", "Si 1.936 -1.121 3.166", "Si -0.003 2.238 3.166", "Si -1.945 -1.123 3.169"], "at_the_reference": ["Se 0.000 0.000 0.000", "Si -0.003 -0.002 2.526", "Si -2.077 -1.199 -0.842", "Si 2.079 -1.204 -0.845", "Si -0.004 2.404 -0.845", "Si 1.940 3.335 0.012", "Si 3.858 0.013 0.012", "Si -1.919 -3.349 0.013", "Si -3.860 0.013 0.013", "Si 1.919 -3.352 0.011", "Si -1.944 3.338 0.011", "Si 1.935 -1.118 3.172", "Si -0.001 2.235 3.172", "Si -1.933 -1.116 -3.176", "Si 1.932 -1.117 -3.177", "Si -0.001 2.233 -3.177", "Si -1.939 -1.119 3.173", "Si 0.000 0.000 -3.938"]}, "run_times": ["r²SCAN relaxation of the perfect crystal, in VASP (4 atoms): 144 s on 16 vCPUs (AMD EPYC).", "r²SCAN relaxation of a fault, with single points of it and of the perfect crystal, in VASP (20 atoms): 182 s on 32 vCPUs (AMD EPYC).", "a search of a guest's sites and forms on the learned potential PET-MAD (240 atoms): 112 s on 16 vCPUs (AMD EPYC).", "r²SCAN runs of the wide cell without a guest, in VASP, 2 runs (240 atoms): 755 to 2,358 s each on 32 vCPUs (AMD EPYC).", "r²SCAN relaxation and single point of a guest at one site, in VASP, 42 runs (240 atoms): 2,140 to 5,751 s each on 32 vCPUs (AMD EPYC, Intel Xeon).", "HSE06 single points on r²SCAN's structures, in VASP, 3 runs (240 atoms): 2,071 to 2,608 s each on 32 vCPUs (AMD EPYC).", "PBEsol search for the perfect crystal's volume, in VASP (4 atoms): 27 s on 16 vCPUs (AMD EPYC).", "PBEsol single points on r²SCAN's structures, in VASP, 3 runs (240 atoms): 1,075 to 1,335 s each on 32 vCPUs (Intel Xeon)."]}